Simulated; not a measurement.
{"reaction": "MoO2Br2 + SiH3OSiOSiH3 → MoO2(SiBr(OSiH3)2)Br", "site": "SiH3OSiOSiH3 stands for a twofold Si, which is a silylene. The surface is silica.", "what": "Insertion. It breaks Mo–Br, and makes Mo–Si and Si–Br.", "about": "In area-selective deposition, unwanted growth often starts at a few sites or flaws of the surface that should stay bare. This is one first reaction at such a site, of a precursor, a fragment of one, an inhibitor, a co-reactant or a by-product. The second reactant is a small molecule that stands for one site of a surface, and its other groups only cap the bonds that would go on into the solid. It's free in the gas, so it lacks the solid's stiffness, crowding and neighbouring sites, and a cap that bends round and binds can set a value or a trend. Each molecule is taken as a monomer, though some dimerise, as many of Al's do. The entropies and rates are those of two free molecules, so they don't give a chance of sticking to a surface. The reaction was listed by rule, so the same pair may react faster in another way, and its molecules may never have been made. A complex may be held by a cap, and needn't be the lowest. Formulas show which atoms were joined at the start, and no multiple bonds.", "method": {"program": "PySCF 2.15.1, in Gaussian basis sets with density fitting. Elements beyond Kr have scalar-relativistic core potentials, and lighter ones no relativity.", "search": "The learned potential OrbMol-v2 searched each molecule's shapes, conformers and spins. It sought the path from random guesses with the bonds half made, and by drawing the free molecules together, and followed each saddle down on both sides. Isomers of one complex are taken to interconvert freely.", "structures": "The lowest few forms of each molecule and the lowest path's saddles were relaxed in ωB97X-D3(BJ), in def2-TZVP with def2-SVP on C and H. So were that path's intermediates, and the reactants' complex and the deepest one where the potential binds them by over 34 kJ/mol, in one whole spin. That functional also gave the harmonic vibrations (by finite differences), the dipoles, the Mayer bond orders and the Hirshfeld charges, whose free atoms are spherical, spin-restricted Hartree–Fock ones.", "energies": "Single points on those structures in def2-TZVPD, with no counterpoise correction. ωB97M-V is the main method, and each molecule has the spin that is lowest in it. Open shells are unrestricted, and so is a singlet saddle, pair's complex or molecule with a partly filled d shell, where ωB97X-D3(BJ) finds that lower. Those states were tested for stability only in that functional, from which the others start. The d⁰ molecules of Cr, Ru and Os were tested too, unless a doubt says otherwise, but are taken as open shells only where all four functionals prefer that by 8 kJ/mol or more, since exact exchange favours it. Other singlet molecules are restricted and untested. r²SCAN has no exact exchange, and usually puts barriers too low. Spin–orbit coupling is left out, but for the levels of free O, OH and halogen atoms, which are from separate first-order PBE0 runs in our DFT code.", "thermal_terms": "Ideal gases at 1 bar, of rigid rotors with unscaled harmonic vibrations, each in one conformer. The entropy of modes under about 100 cm⁻¹ is damped by Grimme's formula. All the methods share these terms.", "rates": "Transition-state theory from the free reactants over each saddle, with Eckart's tunnelling. That is in series with their meeting, as hard spheres 5 Å across, and with the products' parting, by detailed balance with such a meeting (or for a single product, with its falling apart at kT/h). They're forward rates, in the limit of high pressure, with any complex in a steady state. An error of 10 kJ/mol changes one eightfold at 300 °C. The shared entropies' error can be tenfold too, and isn't in the spread."}, "known_errors": ["Against measurements on small molecules, ωB97M-V missed three of our five marks. Its reaction enthalpies are off by 7 kJ/mol on average (8%) in 27 cases with no transition metal, which passed, and by 20 (24%) in 14 with one, which missed. Its 16 rates of abstraction are off threefold on average, which passed. Its 12 other rates are off twentyfold, and their changes between like cases by 106%, which missed. The worst are its only two of transition metals: Ti(NMe2)4 with NH3 is ten million times too slow, for no known reason, and Fe(CO)4 with H2, which changes spin, 20,000 times too fast. Its 20 activation energies are off by 7 kJ/mol (42%), which missed. In that order CCSD(T), which lacks that Ti case, is off by 6%, 16%, elevenfold, eightfold and 21%. Four more cases have no calculated rate. Nearly all the rates are of silanes and germanes, and none is of Mo, W, Ru, Rh or Ir, nor of an exchange between centres, a silylation, an addition to an oxo or a transfer of O.", "In 47 random cases with a rate, most of them small, a separate search from other random starts gave one over ten times higher in 1 (2%), by 300,000 times, and over ten times lower in 2.", "DFT refines only the potential's lowest saddle for a stage, unless that fails. ", "No site's model was checked against a measurement on a surface. So a small difference between two sites may be chance."], "molecules": {"MoO2Br2": {"spin": "singlet", "reacting_bonds": ["Mo–Br 2.38 Å, order 1.03"], "charges_e": ["Mo +0.83"], "dipole_D": 1.25, "symmetry_number": 2}, "SiH3OSiOSiH3": {"spin": "singlet", "dipole_D": 1.32, "symmetry_number": 2}, "MoO2(SiBr(OSiH3)2)Br": {"spin": "singlet", "reacting_bonds": ["Mo–Si 2.52 Å, order 0.88", "Si–Br 2.22 Å, order 1.10"], "charges_e": ["Mo +0.73", "Si +0.36"], "dipole_D": 1.41, "symmetry_number": 1}}, "the_parted_bond_in_the_product": "Mo–Br 3.64 Å, order 0.08", "reaction_enthalpy_at_298_K_kJ_mol": {"ωB97M-V": -117.5, "PW6B95-D3(BJ)": -120.4, "PBE0-D3(BJ)": -134.2, "r²SCAN-D4": -126.1, "range": "16.7 kJ/mol, 13% of their mean size", "signs": "agree"}, "of_which_zero_point_kJ_mol": 5.1, "reaction_entropy_at_298_K_J_mol_K": -166.0, "ωB97M-V_reaction_free_energy_at_1_bar_kJ_mol": {"100 °C": -54.1, "200 °C": -35.5, "300 °C": -16.7, "400 °C": 2.0}, "paths": [{"whole_spin": "singlet", "tries": 290, "path": "The lowest found. A lower one may exist.", "stages": [{"no_barrier": "On the potential the free reactants can fall together into an intermediate with both the old and the new bonds with no barrier. ωB97X-D3(BJ) single points at 25 places on that approach, from +2 to -124 kJ/mol over those molecules in their lowest spins, show none over 4 kJ/mol, though one between two of them wouldn't show, and that functional and basis tend to bind more than ωB97M-V does."}, {"saddle_between": "an intermediate with both the old and the new bonds and the product, by descents in DFT", "imaginary_mode_cm-1": "28i", "enthalpy_over_the_free_reactants_at_298_K_kJ_mol": {"ωB97M-V": -113.6, "PW6B95-D3(BJ)": -119.7, "PBE0-D3(BJ)": -131.5, "r²SCAN-D4": -123.6, "range": "17.9 kJ/mol, 15% of their mean size", "signs": "agree"}, "of_which_zero_point_kJ_mol": 5.4, "entropy_at_298_K_J_mol_K": -187.4, "parting": ["Mo–Br 3.27 Å, order 0.18"], "forming": ["Mo–Si 2.51 Å, order 0.89", "Si–Br 2.24 Å, order 1.05"], "charge_on_the_first_reactants_atoms_e": -0.12, "structure_Å": "Mo 0.00 0.00 0.00; Br 1.23 -0.50 2.01; Br -2.26 -1.99 1.29; O 0.25 -1.04 -1.28; O 0.28 1.56 -0.53; Si -2.81 1.87 2.00; H -3.07 3.29 1.69; H -1.35 1.64 2.16; H -3.52 1.45 3.23; O -3.34 0.95 0.73; Si -2.50 -0.20 -0.04; O -3.22 -0.59 -1.42; Si -2.88 -1.56 -2.73; H -2.27 -2.82 -2.25; H -4.16 -1.82 -3.41; H -1.94 -0.84 -3.62"}], "lowest_complexes_found": [{"what": "an intermediate with both the old and the new bonds", "enthalpy_over_the_free_reactants_at_298_K_kJ_mol": {"ωB97M-V": -106.8, "PW6B95-D3(BJ)": -113.5, "PBE0-D3(BJ)": -124.3, "r²SCAN-D4": -115.1, "range": "17.5 kJ/mol, 15% of their mean size", "signs": "agree"}, "entropy_at_298_K_J_mol_K": -179.1, "parting": ["Mo–Br 2.75 Å, order 0.50"], "forming": ["Mo–Si 2.47 Å, order 0.87", "Si–Br 2.32 Å, order 0.82"], "charge_on_the_first_reactants_atoms_e": -0.18}]}], "rates": {"°C": [100, 200, 300, 400], "log10_rate_constant_cm3_per_molecule_and_s": {"ωB97M-V": [-9.6, -9.6, -9.5, -9.5], "PW6B95-D3(BJ)": [-9.6, -9.6, -9.5, -9.5], "PBE0-D3(BJ)": [-9.6, -9.6, -9.5, -9.5], "r²SCAN-D4": [-9.6, -9.6, -9.5, -9.5], "range": [0.0, 0.0, 0.0, 0.0]}, "ωB97M-V_log10_chance_per_collision": [0.0, 0.0, 0.0, 0.0], "ωB97M-V_limited_at_300_°C_by": "the reactants' meeting, so this is only a ceiling, and the need to line up can make the real rate far lower", "ωB97M-V_tunnelling_factor_at_the_highest_saddle": [1.0, 1.0, 1.0, 1.0]}, "doubts": ["Some of these results are doubtful; see the notes after them."], "notes_on_the_results": {"doubts": ["In ωB97X-D3(BJ) MoO2(SiBr(OSiH3)2)Br has a singlet form at least 50 kJ/mol lower, in which a new O–Si bond has formed, so it may not last.", "Its highest saddle lies below the free reactants in electronic energy, where transition-state theory overstates the rate."]}, "run_times": ["search over shapes, conformers and spins, with the learned potential OrbMol-v2, 3 runs (5 to 16 atoms): 17 to 78 s each on 4 vCPUs (AMD EPYC, Intel Xeon).", "ωB97X-D3(BJ) relaxations and vibrations, and single points in four functionals, in PySCF, 2 runs (5 to 11 atoms): 280 to 578 s each on 8 vCPUs (AMD EPYC).", "ωB97X-D3(BJ) relaxations and vibrations, and single points in four functionals, in PySCF (16 atoms): 3,801 s on 16 vCPUs (Intel Xeon).", "search for a reaction's path, with the learned potential OrbMol-v2 (16 atoms): 1,337 s on 16 vCPUs (AMD EPYC).", "ωB97X-D3(BJ) single points along a path, in PySCF (16 atoms): 790 s on 16 vCPUs (AMD EPYC).", "ωB97X-D3(BJ) saddle search and vibrations, and single points in four functionals, in PySCF (16 atoms): 6,615 s on 16 vCPUs (AMD EPYC).", "ωB97X-D3(BJ) relaxation of a complex, its vibrations, and single points in four functionals, in PySCF, 2 runs (16 atoms): 2,692 to 3,641 s each on 16 vCPUs (AMD EPYC)."]}